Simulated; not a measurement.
{"material": "Cmcm CrB(021) on R-3c CaCO₃(10-14)", "family": "metals on semiconductors and insulators", "design": {"substrate": "CaCO3", "film": "CrB", "fit": 1}, "method": "One abrupt interface between two stoichiometric slabs in vacuum, at 0 K, with the film strained to the substrate. Indices are on the axes of each space group's standard setting. Each crystal was relaxed beforehand in r²SCAN+rVV10 in VASP. The learned potential PET-MAD ranked its faces and endings, and with D3 chose the arrangement, and but for magnetic metals and some other magnets set the film's thinning and inner displacements and each slab's far face, which DFT holds as they are. r²SCAN+rVV10 in our DFT code (PAW, 480 eV, dipole correction) relaxed up to 6 Å on each side of the interface, and the same atoms of each slab alone, for up to three pairs of endings. The values are those of the pair with the highest work of separation less the cost of its two cuts, which is the potential's less what the bare slabs gain in DFT. Band edges are those of the unstrained bulk crystals in HSE06, plus any spin–orbit shift from r²SCAN in VASP, lined up by the atoms' potentials in each slab's middle, and followed to the interface along any field there.", "check_against_measurements": {"summary": "The barriers were compared with published measurements on 249 pairs, whatever face was measured and with a pair's two barriers related by its measured gap, and were 0.45 eV off for electrons and 0.53 for holes (root mean square), with the largest misses on wide gaps. Their differences between two substrates under one metal beat predicting none, though for electrons only narrowly without the gaps of over 5 eV, but those between two metals on one substrate didn't: they were 0.44 eV off against 0.38, though 70% of those measured at 0.2 eV or more had the right sign. The works were compared with those of 62 pairs, mostly from liquid drops on ceramics or glass and then raised by 28% (the median by which the solid metals' calculated surface energies exceed their liquids' measured surface tensions), and were 0.76 J/m² too high on average, most of all on nitrides, SiC and diamond, and their differences were worse than predicting none (1.04 against 0.54 J/m²). The dipole is unchecked. Where two metals' barriers were calculated to differ by 0.65 eV or more, the measured difference was typically a third of that, so a ranking of metals is the calculation's, and may not hold in real contacts. The 25 electron barriers that were calculated at 0.6 eV or less, with 1.5 eV or more for holes, were 0.5 eV too low on average. About a fifth of the library was added after this comparison: most of its magnets, ordered alloys and semimetals, every crystal of over 24 atoms, and those with Pr, Nd or a noble gas. Eleven electron barriers with those metals, seven of them Cr's, were then 0.77 eV off, or 0.43 without Cr on BN, which was 2.2 eV too low. Three more were stopped unfinished.", "properties": {"electron barrier": {"bar": "missed, with an error in a change of substrate of 0.63 eV, against a bar of 0.40 and 1.31 for predicting no change", "least_change_taken_as_resolved": "0.65 eV"}, "hole barrier": {"bar": "missed, with an error in a change of substrate of 0.80 eV, against a bar of 0.40 and 1.71 for predicting no change", "least_change_taken_as_resolved": "0.8 eV"}}, "failed": {"a barrier's change between two metals on one substrate": "an error of 0.44 eV, against a bar of 0.40 and 0.38 for predicting no change", "work of separation": "an error in a change of 1.04 J/m², against a bar of 0.45 and 0.54 for predicting no change"}}, "known_limit": "Against measurements of liquid metals on crystals with a gap, this method's works of separation did worse than predicting no change. They are those of ideal, clean faces, and can be many times the measured ones, above all on diamond, SiC and nitrides. Our DFT code often warns that a k-mesh, which is shifted off Γ, lacks the crystal's symmetry. For 107 bulk crystals with that warning, the HSE06 gaps were within 0.1 eV of VASP's. Its effect on the slabs is untested.", "warnings": ["Nothing tests how far the two crystals would react in time, or whether this interface could be grown. Other faces, endings or oxygen contents can give very different values."], "substrate": {"formula": "CaCO3", "space_group": "R-3c", "lattice_lengths_A": [5.006, 5.006, 16.782], "face": "(10-14)", "cells_in_the_ending": 1, "outer_planes_before_relaxing": "O₂, Ca₂C₂O₂ at 0.8 Å, O₂ at 1.6 Å", "on_the_relaxed_bare_face": "each element's outermost atom lies at a depth of 0.0 Å for O, 0.7 Å for C and 0.8 Å for Ca", "hse06_gap_eV": 7.13, "r2scan_rvv10_gap_without_spin_orbit_coupling_eV": 5.76, "spin_orbit_coupling_included": false, "bare_ionisation_energy_eV": 7.49, "bare_electron_affinity_eV": 0.35}, "film": {"formula": "CrB", "space_group": "Cmcm", "lattice_lengths_A": [2.905, 7.79, 2.899], "face": "(021)", "cells_in_the_ending": 1, "outer_planes_before_relaxing": "B, Cr₂ at 0.9 Å, B at 1.8 Å, B at 2.3 Å", "on_the_relaxed_bare_face": "each element's outermost atom lies at a depth of 0.0 Å for B and 0.7 Å for Cr", "note": "The lattice lengths are the unstrained crystal's, and the bare levels the strained film's.", "bare_work_function_eV": 5.42}, "fit": "6 cells of CrB(021) on 2 of CaCO₃(10-14), with [1-12] along [1-210], in 80.5 Å² and 240 atoms; the film is strained by −1.2% and −3.7% in the plane and +1.2% along its normal", "values": {"electron_barrier_eV": 3.62, "hole_barrier_eV": 3.51, "work_of_separation_J_per_m2": 0.72, "shortest_distance_across_A": 1.5, "interface_dipole_eV": 1.44}, "standard_errors": {}, "definitions": {"electron_barrier_eV": "The substrate's conduction edge less the Fermi level.", "hole_barrier_eV": "The Fermi level less the substrate's valence edge.", "work_of_separation_J_per_m2": "The energy to part the interface into two relaxed slabs, with the film still strained.", "shortest_distance_across_A": "The shortest distance between an atom of the substrate and one of the film.", "interface_dipole_eV": "How far joining raises the film's levels against the substrate's, from where a common vacuum level puts them."}, "search": ["the learned potential PET-MAD, with D3's dispersion, relaxed 48 placings of 3 pairs of endings, and has a work of separation of 0.74 J/m² for this one", "CaCO₃ ends, before relaxing and in one cell of its face, in O₂, Ca₂C₂O₂ at 0.8 Å, O₂ at 1.6 Å", "CrB ends, before relaxing and in one cell of its face, in B, Cr₂ at 0.9 Å, B at 1.8 Å, B at 2.3 Å"], "other_endings": ["in the same DFT with CrB ending in B, B at 0.6 Å, Cr₂ at 1.4 Å, B at 2.3 Å, which ranks 0.28 J/m² behind: electron barrier 3.08 eV, hole barrier 4.05 eV, dipole +1.86 eV and work of separation 0.99 J/m², with a bare work function of 5.30 eV for CrB and B–O nearest across (its joined cell's furthest atom, of O, moved 1.09 Å; less sure, for a rearranged bare slab)", "in the same DFT with CrB ending in Cr₂, B at 1.0 Å, B at 1.5 Å, Cr₂ at 2.4 Å, which ranks 0.32 J/m² behind: electron barrier 2.58 eV, hole barrier 4.55 eV, dipole +1.91 eV and work of separation 0.99 J/m², with a bare work function of 4.84 eV for CrB and Cr–O nearest across (its joined cell's furthest atom, of O, moved 0.79 Å)"], "bonding": "shortest distance across 1.50 Å (B–O, the film's atom first); contacts within 1.17 times their covalent radii and 0.7 Å of both atoms' shortest: B–O 2.5 per nm² at 1.50–1.55 Å, Cr–O 1.2 per nm² at 2.19 Å, B–Ca 3.7 per nm² at 2.78–3.02 Å, Cr–Ca 3.7 per nm² at 3.25–3.51 Å", "structure": {"cell_A": [[5.006, 0.0, 0.0], [0.0, 16.089, 0.0], [0.0, 0.0, 43.2]], "symbols": "O O Ca Ca C C O O O O O O Ca Ca C C O O O O O O Ca Ca C C O O O O O O Ca Ca C C O O O O O O Ca Ca C C O O O O O O Ca Ca C C O O O O O O Ca Ca C C O O O O O O Ca Ca C C O O O O O O Ca Ca C C O O O O O O Ca Ca C C O O O O O O Ca Ca C C O O O O O O Ca Ca C C O O O O B Cr Cr B B Cr Cr B B Cr Cr B B Cr Cr B B Cr Cr B B Cr Cr B B Cr Cr B B Cr Cr B B Cr Cr B B Cr Cr B B Cr Cr B B Cr Cr B B Cr Cr B B Cr Cr B B Cr Cr B B Cr Cr B B Cr Cr B B Cr Cr B B Cr Cr B B Cr Cr B B Cr Cr B B Cr Cr B B Cr Cr B B Cr Cr B B Cr Cr B B Cr Cr B B Cr Cr B B Cr Cr B B Cr Cr B B Cr Cr B", "substrate_atoms": 120, "positions_from_the_learned_potential_A": [[4.18, 1.81, 6.98], [0.81, 5.83, 6.99], [2.48, 4.45, 7.74], [2.52, 0.43, 7.74], [0.02, 6.56, 7.66], [4.97, 2.53, 7.66], [3.74, 6.44, 7.56], [1.25, 2.42, 7.56], [0.5, 7.47, 8.45], [4.49, 3.44, 8.46], [1.89, 4.85, 9.93], [3.11, 0.83, 9.93], [0.0, 7.7, 10.71], [5.0, 3.68, 10.71], [2.49, 1.65, 10.71], [2.51, 5.67, 10.71], [1.21, 1.68, 10.72], [3.79, 5.7, 10.72], [3.16, 2.43, 11.48], [1.84, 6.45, 11.49], [4.36, 7.95, 12.96], [0.65, 3.93, 12.96], [2.5, 2.72, 13.73], [2.5, 6.74, 13.73], [0.0, 4.73, 13.73], [0.0, 0.71, 13.73], [3.72, 4.73, 13.73], [1.29, 0.71, 13.73], [0.65, 5.53, 14.51], [4.36, 1.51, 14.51], [1.86, 3.02, 15.97], [3.15, 7.04, 15.97], [0.0, 5.84, 16.75], [0.0, 1.81, 16.75], [2.5, 7.85, 16.75], [2.5, 3.82, 16.75], [1.21, 7.85, 16.75], [3.79, 3.82, 16.75], [3.15, 0.61, 17.53], [1.86, 4.63, 17.53], [4.4, 6.04, 19.02], [0.77, 2.19, 18.99], [2.54, 0.84, 19.76], [2.49, 4.77, 19.65], [0.07, 2.86, 19.83], [0.04, 6.8, 19.84], [3.79, 2.8, 19.79], [1.33, 6.82, 19.81], [0.67, 3.6, 20.7], [4.41, 7.54, 20.67], [1.87, 1.27, 22.17], [3.22, 4.95, 21.76], [0.02, 3.91, 22.93], [0.1, 15.77, 22.85], [2.65, 5.6, 22.68], [2.66, 1.94, 22.87], [1.42, 5.85, 22.74], [3.9, 1.76, 22.95], [3.49, 6.0, 23.63], [2.15, 3.0, 23.56], [4.18, 9.86, 6.98], [0.81, 13.87, 6.99], [2.48, 12.49, 7.74], [2.52, 8.47, 7.74], [0.02, 14.6, 7.66], [4.97, 10.58, 7.66], [3.74, 14.49, 7.56], [1.25, 10.46, 7.56], [0.5, 15.52, 8.45], [4.49, 11.49, 8.46], [1.89, 12.9, 9.93], [3.11, 8.87, 9.93], [0.0, 15.75, 10.71], [5.0, 11.73, 10.71], [2.49, 9.69, 10.71], [2.51, 13.71, 10.71], [1.21, 9.72, 10.72], [3.79, 13.74, 10.72], [3.16, 10.47, 11.48], [1.84, 14.49, 11.49], [4.36, 15.99, 12.96], [0.65, 11.97, 12.96], [2.5, 10.76, 13.73], [2.5, 14.79, 13.73], [0.0, 12.77, 13.73], [0.0, 8.75, 13.73], [3.72, 12.77, 13.73], [1.29, 8.75, 13.73], [0.65, 13.58, 14.51], [4.36, 9.56, 14.51], [1.86, 11.06, 15.97], [3.15, 15.09, 15.97], [0.0, 13.88, 16.75], [0.0, 9.86, 16.75], [2.5, 15.89, 16.75], [2.5, 11.87, 16.75], [1.21, 15.89, 16.75], [3.79, 11.87, 16.75], [3.15, 8.65, 17.53], [1.86, 12.67, 17.53], [4.3, 14.32, 19.02], [0.63, 10.01, 19.05], [2.58, 8.83, 19.78], [2.55, 12.95, 19.84], [5.0, 10.89, 19.74], [0.05, 15.06, 19.76], [3.71, 10.91, 19.71], [1.33, 14.95, 19.69], [0.62, 11.75, 20.44], [4.54, 15.94, 20.55], [2.09, 9.09, 22.12], [3.65, 13.67, 21.98], [0.18, 11.98, 22.75], [0.25, 7.95, 22.83], [2.73, 14.11, 22.75], [2.86, 10.08, 22.5], [1.5, 13.93, 22.45], [4.13, 9.9, 22.45], [3.08, 14.81, 23.77], [2.39, 11.19, 22.84], [4.04, 1.19, 36.22], [3.12, 2.94, 35.49], [0.65, 2.17, 35.31], [3.97, 1.22, 34.5], [2.37, 1.69, 33.96], [0.65, 0.73, 33.18], [4.03, 2.66, 32.95], [2.31, 1.7, 32.18], [0.73, 2.17, 31.62], [4.02, 1.22, 30.83], [1.57, 0.46, 30.63], [0.69, 2.18, 29.84], [4.1, 2.66, 29.27], [2.39, 1.69, 28.48], [4.94, 0.94, 28.28], [4.03, 2.67, 27.5], [2.46, 3.14, 26.86], [0.74, 2.2, 26.19], [3.33, 1.4, 25.99], [1.51, 0.56, 25.26], [3.21, 14.6, 36.22], [2.29, 0.26, 35.49], [4.83, 15.58, 35.31], [3.14, 14.62, 34.5], [1.54, 15.1, 33.96], [4.82, 14.14, 33.18], [3.19, 16.07, 32.95], [1.48, 15.11, 32.18], [4.9, 15.58, 31.62], [3.19, 14.63, 30.83], [0.73, 13.86, 30.63], [4.86, 15.59, 29.84], [3.27, 16.06, 29.27], [1.56, 15.1, 28.49], [4.12, 14.35, 28.28], [3.21, 16.04, 27.47], [1.63, 0.44, 26.95], [4.95, 15.6, 26.15], [2.46, 14.83, 25.8], [0.66, 13.86, 25.24], [2.38, 11.92, 36.22], [1.45, 13.66, 35.49], [3.99, 12.9, 35.31], [2.3, 11.94, 34.5], [0.7, 12.42, 33.96], [3.98, 11.46, 33.18], [2.36, 13.39, 32.95], [0.64, 12.43, 32.18], [4.07, 12.9, 31.62], [2.35, 11.95, 30.83], [4.9, 11.18, 30.63], [4.03, 12.91, 29.84], [2.44, 13.38, 29.27], [0.73, 12.43, 28.49], [3.27, 11.67, 28.29], [2.39, 13.42, 27.46], [0.8, 13.87, 26.94], [4.1, 12.88, 26.14], [1.63, 12.12, 25.97], [4.87, 11.16, 25.29], [1.54, 9.24, 36.22], [0.62, 10.98, 35.49], [3.16, 10.22, 35.31], [1.47, 9.26, 34.5], [4.88, 9.73, 33.96], [3.15, 8.78, 33.18], [1.53, 10.71, 32.95], [4.82, 9.75, 32.18], [3.23, 10.22, 31.62], [1.52, 9.26, 30.83], [4.07, 8.5, 30.63], [3.19, 10.23, 29.84], [1.61, 10.71, 29.29], [4.9, 9.74, 28.52], [2.44, 8.99, 28.3], [1.55, 10.72, 27.52], [4.95, 11.18, 26.99], [3.24, 10.21, 26.17], [0.8, 9.45, 26.02], [4.07, 8.5, 25.29], [0.71, 6.56, 36.22], [4.79, 8.3, 35.49], [2.32, 7.54, 35.31], [0.63, 6.58, 34.5], [4.04, 7.05, 33.96], [2.32, 6.1, 33.18], [0.69, 8.02, 32.95], [3.98, 7.07, 32.18], [2.4, 7.54, 31.62], [0.68, 6.58, 30.83], [3.24, 5.82, 30.63], [2.36, 7.55, 29.85], [0.77, 8.01, 29.29], [4.06, 7.06, 28.51], [1.61, 6.3, 28.29], [0.72, 8.04, 27.54], [4.12, 8.51, 27.0], [2.42, 7.57, 26.19], [0.01, 6.81, 26.05], [3.27, 5.85, 25.09], [4.88, 3.88, 36.22], [3.96, 5.62, 35.49], [1.49, 4.86, 35.31], [4.8, 3.9, 34.5], [3.21, 4.37, 33.96], [1.48, 3.42, 33.18], [4.86, 5.34, 32.95], [3.15, 4.39, 32.18], [1.56, 4.85, 31.62], [4.86, 3.9, 30.83], [2.4, 3.14, 30.63], [1.52, 4.86, 29.84], [4.93, 5.33, 29.28], [3.22, 4.38, 28.48], [0.78, 3.62, 28.28], [4.87, 5.36, 27.52], [3.3, 5.83, 26.89], [1.58, 4.88, 26.17], [4.18, 4.1, 26.04], [2.46, 3.21, 25.03]], "relaxed_positions_A": [[4.18, 1.81, 6.98], [0.81, 5.83, 6.99], [2.48, 4.45, 7.74], [2.52, 0.43, 7.74], [0.02, 6.56, 7.66], [4.97, 2.53, 7.66], [3.74, 6.44, 7.56], [1.25, 2.42, 7.56], [0.5, 7.47, 8.45], [4.49, 3.44, 8.46], [1.89, 4.85, 9.93], [3.11, 0.83, 9.93], [0.0, 7.7, 10.71], [5.0, 3.68, 10.71], [2.49, 1.65, 10.71], [2.51, 5.67, 10.71], [1.21, 1.68, 10.72], [3.79, 5.7, 10.72], [3.16, 2.43, 11.48], [1.84, 6.45, 11.49], [4.36, 7.95, 12.96], [0.65, 3.93, 12.96], [2.5, 2.72, 13.73], [2.5, 6.74, 13.73], [0.0, 4.73, 13.73], [0.0, 0.71, 13.73], [3.72, 4.73, 13.73], [1.29, 0.71, 13.73], [0.65, 5.53, 14.51], [4.36, 1.51, 14.51], [1.86, 3.02, 15.97], [3.15, 7.04, 15.97], [0.0, 5.84, 16.75], [0.0, 1.81, 16.75], [2.5, 7.85, 16.75], [2.5, 3.82, 16.75], [1.21, 7.85, 16.75], [3.79, 3.82, 16.75], [3.15, 0.61, 17.53], [1.86, 4.63, 17.53], [4.36, 6.03, 18.99], [0.77, 2.21, 18.97], [2.52, 0.85, 19.78], [2.46, 4.76, 19.67], [0.06, 2.87, 19.81], [0.0, 6.79, 19.8], [3.78, 2.81, 19.76], [1.29, 6.82, 19.79], [0.64, 3.61, 20.69], [4.36, 7.54, 20.63], [1.86, 1.25, 22.16], [3.23, 4.96, 21.77], [0.02, 3.93, 22.94], [0.06, 15.8, 22.82], [2.65, 5.62, 22.68], [2.66, 1.97, 22.82], [1.42, 5.87, 22.75], [3.91, 1.83, 22.81], [3.49, 6.03, 23.63], [2.15, 3.0, 23.54], [4.18, 9.86, 6.98], [0.81, 13.87, 6.99], [2.48, 12.49, 7.74], [2.52, 8.47, 7.74], [0.02, 14.6, 7.66], [4.97, 10.58, 7.66], [3.74, 14.49, 7.56], [1.25, 10.46, 7.56], [0.5, 15.52, 8.45], [4.49, 11.49, 8.46], [1.89, 12.9, 9.93], [3.11, 8.87, 9.93], [0.0, 15.75, 10.71], [5.0, 11.73, 10.71], [2.49, 9.69, 10.71], [2.51, 13.71, 10.71], [1.21, 9.72, 10.72], [3.79, 13.74, 10.72], [3.16, 10.47, 11.48], [1.84, 14.49, 11.49], [4.36, 15.99, 12.96], [0.65, 11.97, 12.96], [2.5, 10.76, 13.73], [2.5, 14.79, 13.73], [0.0, 12.77, 13.73], [0.0, 8.75, 13.73], [3.72, 12.77, 13.73], [1.29, 8.75, 13.73], [0.65, 13.58, 14.51], [4.36, 9.56, 14.51], [1.86, 11.06, 15.97], [3.15, 15.09, 15.97], [0.0, 13.88, 16.75], [0.0, 9.86, 16.75], [2.5, 15.89, 16.75], [2.5, 11.87, 16.75], [1.21, 15.89, 16.75], [3.79, 11.87, 16.75], [3.15, 8.65, 17.53], [1.86, 12.67, 17.53], [4.28, 14.32, 18.99], [0.61, 10.02, 19.03], [2.53, 8.83, 19.76], [2.53, 12.97, 19.86], [4.95, 10.9, 19.69], [0.03, 15.07, 19.71], [3.66, 10.9, 19.67], [1.31, 14.95, 19.64], [0.56, 11.79, 20.38], [4.54, 15.96, 20.5], [2.04, 9.12, 22.07], [3.63, 13.71, 21.93], [0.13, 11.99, 22.68], [0.22, 7.95, 22.77], [2.71, 14.14, 22.73], [2.83, 10.1, 22.43], [1.48, 13.95, 22.44], [4.1, 9.89, 22.43], [3.08, 14.82, 23.75], [2.37, 11.24, 22.71], [4.1, 1.2, 36.29], [3.17, 2.95, 35.56], [0.71, 2.18, 35.38], [4.02, 1.22, 34.57], [2.42, 1.7, 34.04], [0.7, 0.74, 33.25], [4.08, 2.67, 33.03], [2.36, 1.71, 32.26], [0.78, 2.18, 31.69], [4.07, 1.23, 30.9], [1.62, 0.47, 30.71], [0.73, 2.2, 29.9], [4.14, 2.67, 29.34], [2.43, 1.71, 28.55], [4.98, 0.96, 28.32], [4.07, 2.69, 27.56], [2.49, 3.16, 26.92], [0.79, 2.21, 26.24], [3.36, 1.45, 26.05], [1.55, 0.58, 25.3], [3.26, 14.61, 36.29], [2.34, 0.27, 35.56], [4.88, 15.59, 35.38], [3.19, 14.63, 34.57], [1.59, 15.11, 34.04], [4.87, 14.15, 33.25], [3.25, 16.08, 33.03], [1.53, 15.12, 32.26], [4.95, 15.59, 31.69], [3.24, 14.64, 30.9], [0.78, 13.87, 30.71], [4.9, 15.6, 29.9], [3.32, 16.07, 29.33], [1.6, 15.12, 28.55], [4.15, 14.36, 28.32], [3.26, 16.07, 27.52], [1.68, 0.47, 27.0], [5.0, 15.61, 26.22], [2.49, 14.86, 25.86], [0.71, 13.88, 25.29], [2.43, 11.93, 36.29], [1.5, 13.67, 35.56], [4.04, 12.91, 35.38], [2.35, 11.95, 34.57], [0.76, 12.42, 34.04], [4.04, 11.47, 33.25], [2.41, 13.4, 33.03], [0.7, 12.44, 32.26], [4.12, 12.91, 31.69], [2.4, 11.95, 30.9], [4.96, 11.19, 30.71], [4.07, 12.92, 29.9], [2.49, 13.4, 29.33], [0.77, 12.44, 28.55], [3.31, 11.69, 28.33], [2.44, 13.43, 27.52], [0.84, 13.88, 26.99], [4.15, 12.89, 26.21], [1.67, 12.14, 26.03], [4.92, 11.18, 25.33], [1.59, 9.25, 36.29], [0.67, 10.99, 35.56], [3.21, 10.23, 35.38], [1.52, 9.27, 34.57], [4.93, 9.74, 34.04], [3.2, 8.79, 33.25], [1.58, 10.71, 33.03], [4.87, 9.76, 32.26], [3.28, 10.23, 31.69], [1.57, 9.27, 30.9], [4.12, 8.51, 30.71], [3.23, 10.24, 29.91], [1.65, 10.72, 29.35], [4.94, 9.75, 28.58], [2.47, 9.0, 28.34], [1.59, 10.72, 27.57], [5.0, 11.19, 27.03], [3.3, 10.22, 26.24], [0.84, 9.47, 26.06], [4.09, 8.51, 25.32], [0.76, 6.57, 36.29], [4.84, 8.31, 35.56], [2.37, 7.55, 35.38], [0.68, 6.59, 34.57], [4.09, 7.06, 34.04], [2.37, 6.11, 33.25], [0.74, 8.03, 33.03], [4.03, 7.08, 32.26], [2.45, 7.55, 31.69], [0.73, 6.59, 30.9], [3.29, 5.83, 30.71], [2.4, 7.55, 29.91], [0.81, 8.02, 29.35], [4.1, 7.07, 28.57], [1.65, 6.31, 28.34], [0.75, 8.04, 27.59], [4.17, 8.51, 27.03], [2.47, 7.56, 26.24], [0.04, 6.81, 26.08], [3.26, 5.87, 25.1], [4.93, 3.88, 36.29], [4.01, 5.63, 35.56], [1.54, 4.86, 35.38], [4.86, 3.91, 34.57], [3.26, 4.38, 34.04], [1.53, 3.42, 33.25], [4.91, 5.35, 33.03], [3.2, 4.39, 32.26], [1.61, 4.86, 31.69], [4.91, 3.91, 30.9], [2.45, 3.15, 30.71], [1.56, 4.87, 29.91], [4.98, 5.34, 29.34], [3.26, 4.39, 28.54], [0.81, 3.63, 28.33], [4.92, 5.36, 27.57], [3.34, 5.84, 26.93], [1.63, 4.88, 26.21], [4.2, 4.12, 26.08], [2.46, 3.19, 25.04]], "largest_force_eV_per_A": 0.235}, "run_times": ["structure search with the learned potential PET-MAD and D3 (240 atoms): 1,279 s on 16 vCPUs (AMD EPYC).", "r²SCAN+rVV10 potentials and edges of a bulk crystal in our DFT code (10 atoms): 12 s on 16 vCPUs (Intel Xeon).", "HSE06 band edges of a bulk crystal in our DFT code (10 atoms): 6 s on 16 vCPUs (AMD EPYC).", "r²SCAN+rVV10 relaxation of a slab in our DFT code, 7 runs (120 to 240 atoms): 94 to 2,008 s each on 16 vCPUs (AMD EPYC).", "r²SCAN+rVV10 single point of a slab in our DFT code, 7 runs (120 to 240 atoms): 71 to 431 s each on 16 vCPUs (AMD EPYC, Intel Xeon)."]}